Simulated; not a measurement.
{"formula": "LiCoS4", "space_group": "P2_1/c", "property": "magnetic ground state among collinear orders", "method": {"name": "r²SCAN", "program": "dft", "known_error": "On insulators without a U in our tests, it told rightly whether a magnet has a net moment or is an antiferromagnet in 124 of 135, missed measured ordered moments by 0.4 μB on average, and gave an order to 9 of 22 that really have none. Its competing phases and elements may have used any of our builds. Put on one zero, their energies agreed within 0.13 meV per atom in nine of ten, but about one magnetic run in fifty ended in another state."}, "caution": "Some of these results are doubtful; see the notes after them.", "values": {"magnetic_order": "none", "kind_of_order_is_decided_in_this_method": true, "net_moment_μB_per_formula_unit": 0.0}, "structure": {"cell": {"a": 6.978, "b": 4.58, "c": 6.538, "beta": 114.95}, "sites": [["Li", "2a", 0, 0, 0], ["Co", "2d", 0.5, 0, 0.5], ["S", "4e", 0.2312, 0.1889, 0.8267], ["S", "4e", 0.3277, 0.6687, 0.2062]], "relaxed_in": "r²SCAN", "starting_structure": "a guess, made by putting other elements into another crystal's structure, and relaxing or resizing it with learned potentials"}, "ground_state": {"method": "r²SCAN", "program": "dft", "energy_above_hull_meV_per_atom": 0}, "notes_on_the_results": {"notes": ["No lower state came from starting with parallel or opposed spins.", "In r²SCAN, a gap as narrow as this crystal's is often half the real one, or less."]}}